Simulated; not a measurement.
{"formula": "LaPt2In7", "space_group": "I4/mmm", "property": "Bader charges", "method": {"name": "r²SCAN, with Bader's analysis of the density", "program": "our DFT code", "known_error": "In our tests on over 100 crystals, our DFT code's and VASP's mean charges of an element differed by 0.01 e in the median, and by about 0.3 e at most, in perchlorates, where our DFT code's match a calculation with all the electrons."}, "notes": ["Sites are numbered by element in the order of the structure's list, and are given only where an element's atoms differ by 0.05 e or more.", "A Bader charge is not an oxidation state: in a salt it's usually smaller, and in an alloy it also counts how the atoms share the space.", "Our own script averages the atoms' charges, and gives any maximum of the density on a bond between two like atoms of a non-metal or metalloid to those atoms.", "Electrons between the atoms, as in an electride, count as an atom's unless the density has a maximum there.", "The values leave out spin–orbit coupling."], "structure": {"cell": {"a": 4.661, "c": 21.851}, "sites": [["La", "2a", 0, 0, 0], ["Pt", "4e", 0, 0, 0.175], ["In", "2b", 0, 0, 0.5], ["In", "4d", 0, 0.5, 0.25], ["In", "8g", 0, 0.5, 0.1089]], "relaxed_in": "r²SCAN", "starting_structure": "a guess, made by putting other elements into another crystal's structure, and relaxing or resizing it with learned potentials"}, "values": {"mean_charges_e": {"La": 1.23, "Pt": -1.35, "In": 0.21}, "charges_of_unlike_sites_e": {"In1": -0.43, "In2": 0.65, "In3": 0.15}, "mean_basin_volumes_Å3": {"La": 22.8, "Pt": 25.9, "In": 23.3}}, "ground_state": {"method": "r²SCAN", "program": "our DFT code", "energy_above_hull_meV_per_atom": 0, "magnetic_order": "none"}, "run_times": {"this_property": ["Our DFT code, r²SCAN single point with Bader charges (10 atoms, 512 k-points): 35 s on 4 vCPUs (AMD EPYC)."]}}